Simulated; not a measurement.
{"material": "Fm-3m VH₂(110) on Pnma MoO₃(100)", "family": "metals on semiconductors and insulators", "design": {"substrate": "MoO3", "film": "VH2", "fit": 1}, "method": "One abrupt interface between two stoichiometric slabs in vacuum, at 0 K, with the film strained to the substrate. Indices are on the axes of each space group's standard setting. Each crystal was relaxed beforehand in r²SCAN+rVV10 in VASP. The learned potential PET-MAD ranked its faces and endings, and with D3 chose the arrangement, and but for magnetic metals and some other magnets set the film's thinning and inner displacements and each slab's far face, which DFT holds as they are. r²SCAN+rVV10 in our DFT code (PAW, 480 eV, dipole correction) relaxed up to 6 Å on each side of the interface, and the same atoms of each slab alone, for up to three pairs of endings. The values are those of the pair with the highest work of separation less the cost of its two cuts, which is the potential's less what the bare slabs gain in DFT. Band edges are those of the unstrained bulk crystals in HSE06, plus any spin–orbit shift from r²SCAN in VASP, lined up by the atoms' potentials in each slab's middle, and followed to the interface along any field there.", "check_against_measurements": {"summary": "The barriers were compared with published measurements on 249 pairs, whatever face was measured and with a pair's two barriers related by its measured gap, and were 0.45 eV off for electrons and 0.53 for holes (root mean square), with the largest misses on wide gaps. Their differences between two substrates under one metal beat predicting none, though for electrons only narrowly without the gaps of over 5 eV, but those between two metals on one substrate didn't: they were 0.44 eV off against 0.38, though 70% of those measured at 0.2 eV or more had the right sign. The works were compared with those of 62 pairs, mostly from liquid drops on ceramics or glass and then raised by 28% (the median by which the solid metals' calculated surface energies exceed their liquids' measured surface tensions), and were 0.76 J/m² too high on average, most of all on nitrides, SiC and diamond, and their differences were worse than predicting none (1.04 against 0.54 J/m²). The dipole is unchecked. Where two metals' barriers were calculated to differ by 0.65 eV or more, the measured difference was typically a third of that, so a ranking of metals is the calculation's, and may not hold in real contacts. The 25 electron barriers that were calculated at 0.6 eV or less, with 1.5 eV or more for holes, were 0.5 eV too low on average. About a fifth of the library was added after this comparison: most of its magnets, ordered alloys and semimetals, every crystal of over 24 atoms, and those with Pr, Nd or a noble gas. Eleven electron barriers with those metals, seven of them Cr's, were then 0.77 eV off, or 0.43 without Cr on BN, which was 2.2 eV too low. Three more were stopped unfinished.", "properties": {"electron barrier": {"bar": "missed, with an error in a change of substrate of 0.63 eV, against a bar of 0.40 and 1.31 for predicting no change", "least_change_taken_as_resolved": "0.65 eV"}, "hole barrier": {"bar": "missed, with an error in a change of substrate of 0.80 eV, against a bar of 0.40 and 1.71 for predicting no change", "least_change_taken_as_resolved": "0.8 eV"}}, "failed": {"a barrier's change between two metals on one substrate": "an error of 0.44 eV, against a bar of 0.40 and 0.38 for predicting no change", "work of separation": "an error in a change of 1.04 J/m², against a bar of 0.45 and 0.54 for predicting no change"}}, "known_limit": "Against measurements of liquid metals on crystals with a gap, this method's works of separation did worse than predicting no change. They are those of ideal, clean faces, and can be many times the measured ones, above all on diamond, SiC and nitrides.", "warnings": ["VH₂ is taken to have no magnetic order, and so has no spin here, whether or not r²SCAN would give it a moment.", "Nothing tests how far the two crystals would react in time, or whether this interface could be grown. Other faces, endings or oxygen contents can give very different values."], "caution": "Some of these results are doubtful; see the notes after them.", "substrate": {"formula": "MoO3", "space_group": "Pnma", "lattice_lengths_A": [13.616, 3.687, 3.901], "face": "(100)", "cells_in_the_ending": 1, "outer_planes_before_relaxing": "O, MoO at 1.8 Å, O at 2.2 Å", "on_the_relaxed_bare_face": "each element's outermost atom lies at a depth of 0.0 Å for O and 1.7 Å for Mo", "hse06_gap_eV": 3.2, "r2scan_rvv10_gap_without_spin_orbit_coupling_eV": 2.25, "spin_orbit_coupling_included": true, "bare_ionisation_energy_eV": 9.53, "bare_electron_affinity_eV": 6.32}, "film": {"formula": "VH2", "space_group": "Fm-3m", "lattice_lengths_A": [4.182, 4.182, 4.182], "face": "(110)", "cells_in_the_ending": 1, "outer_planes_before_relaxing": "VH₂, VH₂ at 1.5 Å, VH₂ at 3.0 Å", "on_the_relaxed_bare_face": "each element's outermost atom lies at a depth of 0.0 Å for H and 0.4 Å for V", "note": "The lattice lengths are the unstrained crystal's, and the bare levels the strained film's.", "bare_work_function_eV": 3.89}, "fit": "6 cells of VH₂(110) on 5 of MoO₃(100), with [001] along [02-1], in 71.9 Å² and 246 atoms; the film is strained by +1.0% and −4.0% in the plane and +0.9% along its normal", "values": {"electron_barrier_eV": 0.23, "hole_barrier_eV": 2.98, "work_of_separation_J_per_m2": 1.85, "shortest_distance_across_A": 1.61, "interface_dipole_eV": -2.65}, "standard_errors": {"electron_barrier_eV": 0.2, "hole_barrier_eV": 0.2, "interface_dipole_eV": 0.2}, "definitions": {"electron_barrier_eV": "The substrate's conduction edge less the Fermi level.", "hole_barrier_eV": "The Fermi level less the substrate's valence edge.", "work_of_separation_J_per_m2": "The energy to part the interface into two relaxed slabs, with the film still strained.", "shortest_distance_across_A": "The shortest distance between an atom of the substrate and one of the film.", "interface_dipole_eV": "How far joining raises the film's levels against the substrate's, from where a common vacuum level puts them.", "standard_errors": "Rough allowances for tied endings, a field in a slab, charge in r²SCAN's bands or a semimetal's gap on the k-mesh. They aren't statistical, and leave out the method's own error."}, "search": ["the learned potential PET-MAD, with D3's dispersion, relaxed 32 placings, and has a work of separation of 1.93 J/m² for this one", "MoO₃ ends, before relaxing and in one cell of its face, in O, MoO at 1.8 Å, O at 2.2 Å", "VH₂ ends, before relaxing and in one cell of its face, in VH₂, VH₂ at 1.5 Å, VH₂ at 3.0 Å"], "other_endings": [], "bonding": "shortest distance across 1.61 Å (V–O, the film's atom first); contacts within 1.17 times their covalent radii and 0.7 Å of both atoms' shortest: V–O 8.3 per nm² at 1.61–1.95 Å", "structure": {"cell_A": [[-7.374, 3.901, 0.0], [-3.687, -7.803, 0.0], [0.0, 0.0, 44.8]], "symbols": "O Mo O O O O Mo O O Mo O O O O Mo O O Mo O O O O Mo O O Mo O O O O Mo O O Mo O O O O Mo O O Mo O O O O Mo O O Mo O O O O Mo O O Mo O O O O Mo O O Mo O O O O Mo O O Mo O O O O Mo O O Mo O O O O Mo O O Mo O O O O Mo O O Mo O O O O Mo O O Mo O O O O Mo O O Mo O O O O Mo O V H H V H H V H H V H H V H H V H H V H H V H H V H H V H H V H H V H H V H H V H H V H H V H H V H H V H H V H H V H H V H H V H H V H H V H H V H H V H H V H H V H H V H H V H H V H H V H H V H H V H H V H H V H H V H H V H H V H H V H H V H H V H H", "substrate_atoms": 120, "positions_from_the_learned_potential_A": [[-6.45, -3.79, 7.05], [-6.45, -3.62, 8.71], [-6.46, -1.89, 8.92], [-4.61, -3.92, 9.25], [-6.46, 0.0, 11.08], [-4.61, -2.02, 11.38], [-4.61, -0.29, 11.61], [-4.61, -0.13, 13.28], [-6.45, -2.08, 13.87], [-6.45, -2.25, 15.54], [-6.45, -0.08, 15.76], [-4.61, -1.95, 16.07], [-6.45, -1.95, 17.89], [-4.61, -3.82, 18.2], [-4.61, -1.65, 18.42], [-4.61, -1.82, 20.08], [-6.45, -3.77, 20.68], [-6.48, -3.65, 22.33], [-6.5, -1.89, 22.61], [-4.62, -3.8, 22.96], [-6.52, 0.03, 25.0], [-4.68, -1.83, 24.96], [-4.56, 0.02, 25.25], [-4.13, -0.32, 27.0], [-6.45, 0.11, 7.05], [-6.45, 0.28, 8.71], [-6.46, 2.02, 8.92], [-4.61, -0.02, 9.25], [-10.14, -3.9, 11.08], [-4.61, 1.88, 11.38], [-8.3, -4.19, 11.61], [-8.3, -4.04, 13.28], [-6.45, 1.82, 13.87], [-6.45, 1.65, 15.54], [-10.14, -3.98, 15.76], [-4.61, 1.95, 16.07], [-6.45, 1.95, 17.89], [-4.61, 0.08, 18.2], [-4.61, 2.25, 18.42], [-4.61, 2.08, 20.08], [-6.45, 0.13, 20.68], [-6.45, 0.25, 22.34], [-6.48, 2.0, 22.59], [-4.6, 0.09, 23.04], [-10.42, -4.07, 24.93], [-4.57, 1.89, 25.33], [-8.38, -4.08, 25.19], [-8.78, -3.88, 27.0], [-2.77, -3.79, 7.05], [-2.77, -3.62, 8.71], [-2.77, -1.89, 8.92], [-8.3, -0.02, 9.25], [-2.77, 0.0, 11.08], [-8.3, 1.88, 11.38], [-0.92, -0.29, 11.61], [-0.92, -0.13, 13.28], [-2.77, -2.08, 13.87], [-2.77, -2.25, 15.54], [-2.77, -0.08, 15.76], [-8.3, 1.95, 16.07], [-2.77, -1.95, 17.89], [-8.3, 0.08, 18.2], [-0.92, -1.65, 18.42], [-0.92, -1.82, 20.08], [-2.77, -3.77, 20.68], [-2.74, -3.62, 22.33], [-2.75, -1.87, 22.57], [-8.29, 0.02, 23.0], [-2.57, -0.05, 24.86], [-7.5, 1.78, 27.0], [-4.64, -7.21, 25.42], [-4.95, -6.71, 27.1], [-2.77, 0.11, 7.05], [-2.77, 0.28, 8.71], [-6.46, -5.79, 8.92], [-0.93, -0.02, 9.25], [-6.46, -3.9, 11.08], [-4.61, -5.92, 11.38], [-4.61, -4.19, 11.61], [-4.61, -4.04, 13.28], [-6.45, -5.99, 13.87], [-6.45, -6.15, 15.54], [-6.45, -3.98, 15.76], [-4.61, -5.85, 16.07], [-6.45, -5.85, 17.89], [-0.92, 0.08, 18.2], [-4.61, -5.55, 18.42], [-4.61, -5.72, 20.08], [-2.77, 0.13, 20.68], [-2.74, 0.29, 22.32], [-6.43, -5.75, 22.6], [-0.93, 0.08, 22.84], [-6.51, -3.87, 25.14], [-4.44, -5.58, 24.82], [-4.64, -3.62, 25.13], [-4.53, -3.56, 26.96], [-10.14, -3.79, 7.05], [-10.14, -3.62, 8.71], [-2.77, -5.79, 8.92], [-8.3, -3.92, 9.25], [-2.77, -3.9, 11.08], [-8.3, -2.02, 11.38], [-8.3, -0.29, 11.61], [-8.3, -0.13, 13.28], [-10.14, -2.08, 13.87], [-10.14, -2.25, 15.54], [-2.77, -3.98, 15.76], [-8.3, -1.95, 16.07], [-2.77, -5.85, 17.89], [-8.3, -3.82, 18.2], [-8.3, -1.65, 18.42], [-8.3, -1.82, 20.08], [-10.14, -3.77, 20.68], [-10.16, -3.65, 22.33], [-10.11, -1.89, 22.6], [-8.32, -3.98, 23.02], [-2.62, -3.62, 24.99], [-8.51, -2.14, 24.86], [-8.31, -0.43, 25.22], [-8.3, -0.83, 27.0], [-9.62, -4.13, 37.3], [-7.47, 2.88, 37.75], [-1.87, 0.02, 37.71], [-0.83, -0.28, 36.2], [-4.82, -6.36, 36.05], [-10.4, -3.33, 36.01], [-9.44, -3.88, 34.59], [-7.33, 3.11, 34.62], [-1.7, 0.2, 34.62], [-0.82, -0.29, 33.13], [-4.85, -6.32, 33.13], [-10.32, -3.36, 33.13], [-9.42, -3.86, 31.66], [-7.29, 3.11, 31.65], [-1.74, 0.19, 31.66], [-0.83, -0.31, 30.16], [-4.79, -6.36, 30.24], [-10.29, -3.36, 30.2], [-9.21, -3.75, 28.7], [-7.24, 3.33, 28.7], [-1.85, -0.06, 28.75], [-5.93, -6.08, 37.3], [-3.78, 0.93, 37.75], [-5.55, 1.97, 37.71], [-4.52, 1.67, 36.2], [-8.51, -4.41, 36.05], [-6.71, -5.28, 36.01], [-5.75, -5.83, 34.59], [-3.65, 1.16, 34.62], [-5.39, 2.15, 34.62], [-4.51, 1.66, 33.13], [-8.53, -4.36, 33.13], [-6.63, -5.31, 33.13], [-5.75, -5.83, 31.65], [-3.63, 1.15, 31.64], [-5.4, 2.17, 31.64], [-4.52, 1.67, 30.12], [-8.5, -4.38, 30.2], [-6.61, -5.36, 30.17], [-5.65, -6.08, 28.77], [-3.66, 1.18, 28.63], [-5.38, 2.18, 28.64], [-7.16, 1.07, 37.3], [-8.7, 0.28, 37.75], [-3.1, -2.58, 37.71], [-2.06, -2.88, 36.2], [-2.36, -1.15, 36.05], [-7.94, 1.88, 36.01], [-6.98, 1.32, 34.59], [-8.56, 0.51, 34.62], [-2.93, -2.4, 34.62], [-2.05, -2.89, 33.13], [-2.39, -1.11, 33.13], [-7.86, 1.84, 33.13], [-6.97, 1.34, 31.64], [-8.55, 0.53, 31.63], [-2.97, -2.39, 31.67], [-2.1, -2.85, 30.14], [-2.46, -1.12, 30.18], [-7.88, 1.85, 30.18], [-7.08, 1.56, 28.52], [-8.64, 0.62, 28.71], [-3.01, -2.42, 28.63], [-3.48, -0.88, 37.3], [-5.01, -1.67, 37.75], [-6.78, -0.63, 37.71], [-5.75, -0.93, 36.2], [-6.05, 0.8, 36.05], [-4.25, -0.07, 36.01], [-3.29, -0.63, 34.59], [-4.88, -1.44, 34.62], [-6.62, -0.45, 34.62], [-5.74, -0.94, 33.13], [-6.08, 0.84, 33.13], [-4.17, -0.11, 33.13], [-3.3, -0.62, 31.65], [-4.88, -1.46, 31.63], [-6.63, -0.41, 31.64], [-5.78, -0.92, 30.09], [-6.1, 0.88, 30.16], [-4.21, -0.09, 30.2], [-3.55, -0.68, 28.67], [-5.08, -1.61, 28.62], [-6.59, -0.27, 28.64], [-8.39, -1.53, 37.3], [-9.93, -2.32, 37.75], [-4.33, -5.18, 37.71], [-3.29, -5.48, 36.2], [-3.59, -3.76, 36.05], [-9.17, -0.72, 36.01], [-8.21, -1.28, 34.59], [-9.79, -2.09, 34.62], [-4.16, -5.0, 34.62], [-3.28, -5.49, 33.13], [-3.62, -3.71, 33.13], [-9.09, -0.76, 33.13], [-8.19, -1.25, 31.67], [-9.74, -2.09, 31.66], [-4.17, -5.0, 31.65], [-3.24, -5.51, 30.16], [-3.62, -3.75, 30.2], [-9.09, -0.71, 30.22], [-8.14, -1.11, 28.76], [-9.72, -2.03, 28.65], [-4.09, -5.11, 28.68], [-4.7, -3.48, 37.3], [-6.24, -4.27, 37.75], [-8.01, -3.23, 37.71], [-6.98, -3.53, 36.2], [-7.28, -1.8, 36.05], [-5.48, -2.68, 36.01], [-4.52, -3.23, 34.59], [-6.11, -4.04, 34.62], [-7.85, -3.05, 34.62], [-6.97, -3.54, 33.13], [-7.31, -1.76, 33.13], [-5.4, -2.71, 33.13], [-4.52, -3.23, 31.66], [-6.09, -4.07, 31.63], [-7.84, -3.03, 31.63], [-6.93, -3.57, 30.07], [-7.3, -1.77, 30.22], [-5.41, -2.72, 30.2], [-4.58, -3.37, 28.71], [-6.12, -4.27, 28.62], [-7.65, -2.87, 28.63]], "relaxed_positions_A": [[-6.45, -3.79, 7.05], [-6.45, -3.62, 8.71], [-6.46, -1.89, 8.92], [-4.61, -3.92, 9.25], [-6.46, 0.0, 11.08], [-4.61, -2.02, 11.38], [-4.61, -0.29, 11.61], [-4.61, -0.13, 13.28], [-6.45, -2.08, 13.87], [-6.45, -2.25, 15.54], [-6.45, -0.08, 15.76], [-4.61, -1.95, 16.07], [-6.45, -1.95, 17.89], [-4.61, -3.82, 18.2], [-4.61, -1.65, 18.42], [-4.61, -1.82, 20.08], [-6.45, -3.77, 20.68], [-6.47, -3.72, 22.34], [-6.53, -1.9, 22.61], [-4.59, -3.74, 22.93], [-6.5, -0.0, 25.09], [-4.66, -1.83, 24.83], [-4.57, 0.05, 25.18], [-4.09, -0.31, 26.94], [-6.45, 0.11, 7.05], [-6.45, 0.28, 8.71], [-6.46, 2.02, 8.92], [-4.61, -0.02, 9.25], [-10.14, -3.9, 11.08], [-4.61, 1.88, 11.38], [-8.3, -4.19, 11.61], [-8.3, -4.04, 13.28], [-6.45, 1.82, 13.87], [-6.45, 1.65, 15.54], [-10.14, -3.98, 15.76], [-4.61, 1.95, 16.07], [-6.45, 1.95, 17.89], [-4.61, 0.08, 18.2], [-4.61, 2.25, 18.42], [-4.61, 2.08, 20.08], [-6.45, 0.13, 20.68], [-6.46, 0.22, 22.35], [-6.51, 2.0, 22.57], [-4.64, 0.13, 23.04], [-10.42, -4.04, 24.89], [-4.6, 1.9, 25.29], [-8.38, -4.06, 25.15], [-8.8, -3.88, 26.98], [-2.77, -3.79, 7.05], [-2.77, -3.62, 8.71], [-2.77, -1.89, 8.92], [-8.3, -0.02, 9.25], [-2.77, 0.0, 11.08], [-8.3, 1.88, 11.38], [-0.92, -0.29, 11.61], [-0.92, -0.13, 13.28], [-2.77, -2.08, 13.87], [-2.77, -2.25, 15.54], [-2.77, -0.08, 15.76], [-8.3, 1.95, 16.07], [-2.77, -1.95, 17.89], [-8.3, 0.08, 18.2], [-0.92, -1.65, 18.42], [-0.92, -1.82, 20.08], [-2.77, -3.77, 20.68], [-2.74, -3.64, 22.34], [-2.72, -1.83, 22.55], [-8.28, 0.08, 23.07], [-2.59, 0.03, 24.7], [-7.52, 1.73, 26.95], [-4.65, -7.16, 25.31], [-4.99, -6.7, 26.99], [-2.77, 0.11, 7.05], [-2.77, 0.28, 8.71], [-6.46, -5.79, 8.92], [-0.93, -0.02, 9.25], [-6.46, -3.9, 11.08], [-4.61, -5.92, 11.38], [-4.61, -4.19, 11.61], [-4.61, -4.04, 13.28], [-6.45, -5.99, 13.87], [-6.45, -6.15, 15.54], [-6.45, -3.98, 15.76], [-4.61, -5.85, 16.07], [-6.45, -5.85, 17.89], [-0.92, 0.08, 18.2], [-4.61, -5.55, 18.42], [-4.61, -5.72, 20.08], [-2.77, 0.13, 20.68], [-2.75, 0.22, 22.34], [-6.45, -5.73, 22.59], [-0.9, 0.17, 22.85], [-6.52, -3.84, 25.1], [-4.44, -5.54, 24.69], [-4.63, -3.58, 25.11], [-4.57, -3.54, 26.94], [-10.14, -3.79, 7.05], [-10.14, -3.62, 8.71], [-2.77, -5.79, 8.92], [-8.3, -3.92, 9.25], [-2.77, -3.9, 11.08], [-8.3, -2.02, 11.38], [-8.3, -0.29, 11.61], [-8.3, -0.13, 13.28], [-10.14, -2.08, 13.87], [-10.14, -2.25, 15.54], [-2.77, -3.98, 15.76], [-8.3, -1.95, 16.07], [-2.77, -5.85, 17.89], [-8.3, -3.82, 18.2], [-8.3, -1.65, 18.42], [-8.3, -1.82, 20.08], [-10.14, -3.77, 20.68], [-10.16, -3.65, 22.34], [-10.06, -1.85, 22.56], [-8.34, -3.96, 23.05], [-2.62, -3.57, 25.0], [-8.49, -2.11, 24.85], [-8.32, -0.41, 25.23], [-8.32, -0.82, 27.02], [-9.62, -4.11, 37.31], [-7.47, 2.9, 37.76], [-1.87, 0.04, 37.72], [-0.83, -0.26, 36.2], [-4.82, -6.34, 36.06], [-10.4, -3.31, 36.02], [-9.44, -3.86, 34.6], [-7.34, 3.13, 34.63], [-1.71, 0.22, 34.63], [-0.82, -0.27, 33.14], [-4.85, -6.3, 33.14], [-10.32, -3.34, 33.14], [-9.42, -3.86, 31.66], [-7.31, 3.13, 31.65], [-1.74, 0.2, 31.66], [-0.86, -0.29, 30.14], [-4.81, -6.34, 30.21], [-10.31, -3.37, 30.18], [-9.25, -3.81, 28.67], [-7.28, 3.34, 28.65], [-1.84, -0.04, 28.69], [-5.93, -6.06, 37.31], [-3.78, 0.95, 37.76], [-5.56, 1.99, 37.72], [-4.52, 1.69, 36.2], [-8.51, -4.39, 36.06], [-6.71, -5.26, 36.02], [-5.75, -5.81, 34.6], [-3.65, 1.18, 34.63], [-5.39, 2.17, 34.63], [-4.51, 1.68, 33.14], [-8.54, -4.35, 33.14], [-6.63, -5.29, 33.14], [-5.75, -5.83, 31.66], [-3.64, 1.17, 31.63], [-5.39, 2.17, 31.64], [-4.5, 1.67, 30.1], [-8.5, -4.38, 30.19], [-6.6, -5.37, 30.14], [-5.63, -6.05, 28.71], [-3.66, 1.21, 28.59], [-5.37, 2.13, 28.59], [-7.16, 1.09, 37.31], [-8.7, 0.3, 37.76], [-3.1, -2.56, 37.72], [-2.06, -2.86, 36.2], [-2.36, -1.14, 36.06], [-7.94, 1.89, 36.02], [-6.98, 1.34, 34.6], [-8.56, 0.53, 34.63], [-2.93, -2.38, 34.63], [-2.05, -2.87, 33.14], [-2.39, -1.1, 33.14], [-7.86, 1.86, 33.14], [-6.97, 1.35, 31.68], [-8.56, 0.53, 31.65], [-2.97, -2.38, 31.67], [-2.11, -2.86, 30.16], [-2.47, -1.1, 30.16], [-7.9, 1.86, 30.18], [-7.1, 1.56, 28.49], [-8.63, 0.63, 28.71], [-3.0, -2.42, 28.61], [-3.48, -0.86, 37.31], [-5.01, -1.65, 37.76], [-6.78, -0.61, 37.72], [-5.75, -0.91, 36.2], [-6.05, 0.81, 36.06], [-4.25, -0.06, 36.02], [-3.3, -0.61, 34.6], [-4.88, -1.42, 34.63], [-6.62, -0.43, 34.63], [-5.74, -0.92, 33.14], [-6.08, 0.85, 33.14], [-4.18, -0.09, 33.14], [-3.32, -0.62, 31.66], [-4.9, -1.44, 31.61], [-6.62, -0.42, 31.63], [-5.78, -0.91, 30.04], [-6.09, 0.88, 30.16], [-4.22, -0.1, 30.16], [-3.54, -0.63, 28.61], [-5.08, -1.58, 28.55], [-6.6, -0.27, 28.56], [-8.39, -1.51, 37.31], [-9.93, -2.3, 37.76], [-4.33, -5.16, 37.72], [-3.29, -5.46, 36.2], [-3.59, -3.74, 36.06], [-9.17, -0.71, 36.02], [-8.21, -1.26, 34.6], [-9.79, -2.07, 34.63], [-4.16, -4.98, 34.63], [-3.28, -5.47, 33.14], [-3.62, -3.7, 33.14], [-9.09, -0.74, 33.14], [-8.2, -1.25, 31.69], [-9.77, -2.09, 31.66], [-4.16, -5.0, 31.65], [-3.25, -5.49, 30.15], [-3.64, -3.74, 30.2], [-9.1, -0.71, 30.22], [-8.18, -1.14, 28.75], [-9.75, -2.06, 28.63], [-4.1, -5.1, 28.63], [-4.71, -3.46, 37.31], [-6.24, -4.25, 37.76], [-8.01, -3.21, 37.72], [-6.98, -3.51, 36.2], [-7.28, -1.79, 36.06], [-5.48, -2.66, 36.02], [-4.52, -3.21, 34.6], [-6.11, -4.02, 34.63], [-7.85, -3.03, 34.63], [-6.97, -3.52, 33.14], [-7.31, -1.75, 33.14], [-5.4, -2.69, 33.14], [-4.53, -3.23, 31.68], [-6.1, -4.06, 31.63], [-7.83, -3.04, 31.63], [-6.94, -3.57, 30.06], [-7.31, -1.78, 30.2], [-5.42, -2.7, 30.18], [-4.57, -3.35, 28.7], [-6.14, -4.23, 28.57], [-7.67, -2.92, 28.6]], "largest_force_eV_per_A": 0.066}, "notes_on_the_results": {"warnings": ["The Fermi level has reached r²SCAN's own conduction band, whose carriers hold it back, so the barriers are less sure. The edges are read just behind the relaxed atoms.", "The joined cell has rearranged, moving an atom of O in MoO₃ by 2.1 Å, and another search could end elsewhere.", "The crystals have begun to react or mix, and the values include that. These atoms have lost at least half of their shortest bonds to their own crystal, and are bonded to the other: 1 O of MoO₃ (from Mo to V)."]}, "run_times": ["structure search with the learned potential PET-MAD and D3 (246 atoms): 639 s on 16 vCPUs (Intel Xeon).", "r²SCAN+rVV10 potentials and edges of a bulk crystal in our DFT code (16 atoms): 6 s on 16 vCPUs (AMD EPYC).", "HSE06 band edges of a bulk crystal in our DFT code (16 atoms): 13 s on 16 vCPUs (Intel Xeon).", "r²SCAN+rVV10 relaxation of a slab in our DFT code, 3 runs (120 to 246 atoms): 188 to 1,883 s each on 16 vCPUs (Intel Xeon).", "r²SCAN+rVV10 single point of a slab in our DFT code, 3 runs (120 to 246 atoms): 92 to 874 s each on 16 vCPUs (Intel Xeon)."]}